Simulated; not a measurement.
{"property": "segregation of a dopant, solute or vacancy to a planar fault", "host": "BN", "host_structure": "zinc-blende", "fault": "coherent twin boundary on (1 1 1)", "guest": "O on a site of N, at a charge of +1", "series": ["Guests on sites of N at the coherent twin boundary on (1 1 1) in zinc-blende BN"], "definition": "A segregation energy is that of the cell with the guest at a site, less that with it at the reference, 7.6 Å from the fault's middle. A negative one means that the fault binds the guest. The twin is a rotated one, which keeps the crystal's polarity. The cell has a uniform background of opposite charge, and no free carriers. The record is for this charge alone, which needn't be the stable one. The fault is polar: in r²SCAN an electron's potential energy steps by +0.04 eV across it, as the height rises towards the cation face. So a positive guest lies 0.040 eV higher anywhere below the fault, until free carriers screen the step. Its energies are shifted to count from the crystal on the other side, with the repeated cell's own field taken out. Every method takes r²SCAN's step, so they agree more than they otherwise would.", "method": "r²SCAN, with plane waves and PAW, in a fixed periodic cell of 384 sites, in which the faults lie 17 Å apart and the guest 8.8 Å from its images. The learned potential PET-MAD, which knows no charge, relaxed 24 starts, with the guest or its neighbours pushed off each site. r²SCAN relaxed every atom, from each ideal site, shaken and without symmetry. The plane waves faded out smoothly about a cutoff of 540 eV, with Gaussian smearing of 0.01 eV, and energies are taken to zero width. The k-mesh was 3×3×1, shifted off Γ. The DFT code's search for lower electronic states ran on each final structure, and included magnetic ones. HSE06 and PBEsol repeated the main sites as single points on r²SCAN's structures, at 510 and 510 eV. The structures were scaled by 0.999 for PBEsol, which brings the pure host to that functional's own volume. There is no spin–orbit coupling, and no vibration or temperature. Neighbours are listed out to 1.91 Å, or to 1.22 times the nearest one's distance if that is more.", "known_errors": "No segregation energy has been checked against a measurement. Wider or longer cells moved ten guests' energies by 0.003 eV (3%) on average, and at most by 0.019. A search with about three times the starts, and harder shakes, changed one of 32 cases drawn at random by over 0.01 eV: an interstitial H, by 0.08. None of those guests had a lone pair.", "segregation_energy_on_the_site_nearest_the_fault's_middle_eV": {"r2SCAN": -0.028, "HSE06": -0.027, "PBEsol": -0.025}, "agreement": "The methods agree on the sign. They span 0.003, or 11% of their mean size.", "sites": [{"height_ang": 0.79, "segregation_energy_eV": {"r2SCAN": -0.028, "HSE06": -0.027, "PBEsol": -0.025}, "r2SCAN": {"without_the_guest": {"stacking": "hexagonal", "neighbours_ang": "3 B at 1.564, 1 B at 1.576", "bader_charge_e": -2.26}, "neighbours_ang": "3 B at 1.646, 1 B at 1.669", "move_off_the_site_ang": 0.01, "bader_charge_e": -1.57, "gap_on_a_mesh_that_misses_the_band_edges_eV": 4.63}}, {"height_ang": -1.31, "segregation_energy_eV": {"r2SCAN": 0.057, "HSE06": 0.059, "PBEsol": 0.057}, "r2SCAN": {"without_the_guest": {"stacking": "cubic", "neighbours_ang": "4 B at 1.564", "bader_charge_e": -2.27}, "neighbours_ang": "3 B at 1.646, 1 B at 1.656", "move_off_the_site_ang": 0.01, "bader_charge_e": -1.57, "gap_on_a_mesh_that_misses_the_band_edges_eV": 4.27}}, {"height_ang": 2.87, "segregation_energy_eV": {"r2SCAN": 0.007}, "r2SCAN": {"without_the_guest": {"stacking": "cubic", "neighbours_ang": "4 B at 1.563", "bader_charge_e": -2.26}, "neighbours_ang": "3 B at 1.645, 1 B at 1.652", "move_off_the_site_ang": 0.01, "bader_charge_e": -1.57, "gap_on_a_mesh_that_misses_the_band_edges_eV": 4.23}}, {"height_ang": -3.4, "segregation_energy_eV": {"r2SCAN": 0.04}, "r2SCAN": {"without_the_guest": {"stacking": "cubic", "neighbours_ang": "4 B at 1.563", "bader_charge_e": -2.26}, "neighbours_ang": "3 B at 1.644, 1 B at 1.657", "move_off_the_site_ang": 0.01, "bader_charge_e": -1.57, "gap_on_a_mesh_that_misses_the_band_edges_eV": 4.13}}, {"height_ang": 7.04, "segregation_energy_eV": {"r2SCAN": 0.0}, "r2SCAN": {"without_the_guest": {"stacking": "cubic", "neighbours_ang": "4 B at 1.563", "bader_charge_e": -2.26}, "neighbours_ang": "3 B at 1.644, 1 B at 1.657", "move_off_the_site_ang": 0.01, "bader_charge_e": -1.57, "gap_on_a_mesh_that_misses_the_band_edges_eV": 4.08}}, {"height_ang": -7.56, "role": "the reference", "stands_at_eV": 0.04, "r2SCAN": {"without_the_guest": {"stacking": "cubic", "neighbours_ang": "4 B at 1.563", "bader_charge_e": -2.26}, "neighbours_ang": "3 B at 1.644, 1 B at 1.657", "move_off_the_site_ang": 0.01, "bader_charge_e": -1.57, "gap_on_a_mesh_that_misses_the_band_edges_eV": 4.08}}], "clean_fault_r2SCAN": {"energy_mJ_per_m2": 93.8, "expansion_along_the_normal_ang": 0.019, "volume_for_each_site_ang3": 5.89}, "perfect_crystal_r2SCAN": {"space_group": "F-43m (216)", "unstrained_cell_to_which_the_indices_refer": {"a_ang": 3.61, "b_ang": 3.61, "c_ang": 3.61, "alpha": 90.0, "beta": 90.0, "gamma": 90.0}, "bulk_modulus_at_fixed_shape_and_sites_GPa": 391, "unstrained_gap_eV": 5.0}, "structures_r2SCAN": {"about": "The atoms are those nearest the guest, in Å from it, with z along the fault's normal.", "cell_ang": [[7.657, -4.421, 0.0], [0.0, 8.842, 0.0], [0.0, 0.0, 33.382]], "at_a_height_of_0.79_ang": ["O 0.000 0.000 0.000", "B -1.343 0.775 0.551", "B 0.000 -1.551 0.551", "B 1.343 0.775 0.551", "B 0.000 0.000 -1.669", "N 1.274 2.202 0.002", "N -1.274 0.736 2.075", "N 2.544 0.002 0.002", "N 0.000 -1.471 2.075", "N 1.274 0.736 2.075", "N -1.270 -2.205 0.002", "N 1.270 -2.205 0.002", "N -2.544 0.002 0.002", "N -1.274 2.202 0.002", "N -1.270 0.733 -2.097", "N 0.000 -1.467 -2.097", "N 1.270 0.733 -2.097"], "at_the_reference": ["O 0.000 0.000 0.000", "B -1.342 -0.775 0.548", "B 1.342 -0.775 0.548", "B 0.000 1.550 0.548", "B 0.000 0.000 -1.657", "N -1.274 -0.736 2.072", "N 1.274 -0.736 2.072", "N 0.000 1.471 2.072", "N 1.269 2.205 -0.001", "N 2.544 -0.003 -0.001", "N -1.275 -2.202 -0.001", "N 1.275 -2.202 -0.001", "N -2.544 -0.003 -0.001", "N -1.269 2.205 -0.001", "N 1.270 0.733 -2.082", "N 0.000 -1.466 -2.082", "N -1.270 0.733 -2.082"]}, "run_times": ["r²SCAN relaxation of the perfect crystal, in the DFT code (2 atoms): 6 s on 8 vCPUs (AMD EPYC).", "r²SCAN relaxation of a fault, with single points of it and of the perfect crystal, in the DFT code, 2 runs (32 to 68 atoms): 139 to 460 s each on 16 vCPUs (Intel Xeon).", "a search of a guest's sites and forms on the learned potential PET-MAD (384 atoms): 280 s on 16 vCPUs (Intel Xeon).", "r²SCAN runs of the wide cell without a guest, in the DFT code, 2 runs (384 atoms): 34 to 224 s each on 16 vCPUs (AMD EPYC, Intel Xeon).", "r²SCAN relaxation and single point of a guest at one site, in the DFT code, 6 runs (384 atoms): 456 to 1,525 s each on 16 vCPUs (AMD EPYC, Intel Xeon).", "HSE06 single points on r²SCAN's structures, in the DFT code (384 atoms): 4,175 s on 32 vCPUs (AMD EPYC 9755).", "PBEsol search for the perfect crystal's volume, in the DFT code (2 atoms): 4 s on 8 vCPUs (AMD EPYC).", "PBEsol single points on r²SCAN's structures, in the DFT code, 3 runs (384 atoms): 302 to 541 s each on 16 vCPUs (AMD EPYC 9755)."]}